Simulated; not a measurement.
{"series": "Reactions of NbCl5 in the gas: exchange at Nb–Cl", "what_changes": "the other molecule", "about": "These values are gathered from the members' own records, and the series may have further members that aren't given here. A pair of members is compared in the methods that have both. The methods disagree on it if two put it in opposite orders, each by more than any stated margin, and it's otherwise too close to tell if one is within that margin. Signs are counted likewise. A percentage is null where the mean size is within the margin. Agreement between methods doesn't show that they're right.", "quantities": [{"quantity": "the reaction's enthalpy at 298 K, in kJ/mol", "methods_and_checks": ["Single points in def2-TZVPD in PySCF, on ωB97X-D3(BJ) structures (or in a few cases ωB97X-V's) that the learned potential OrbMol-v2 proposed, with harmonic thermal terms. Each is one reaction of free molecules in the gas, which was listed by rule, and the pair may react faster in another way. Against measurements on small molecules, ωB97M-V missed three of our five marks. Its reaction enthalpies are off by 7 kJ/mol on average (8%) in 27 cases with no transition metal, which passed, and by 20 (24%) in 14 with one, which missed. Its 16 rates of abstraction are off threefold on average, which passed. Its 12 other rates are off twentyfold, and their changes between like cases by 106%, which missed. The worst are its only two of transition metals: Ti(NMe2)4 with NH3 is ten million times too slow, for no known reason, and Fe(CO)4 with H2, which changes spin, 20,000 times too fast. Its 20 activation energies are off by 7 kJ/mol (42%), which missed. In that order CCSD(T), which lacks that Ti case, is off by 6%, 16%, elevenfold, eightfold and 21%. Four more cases have no calculated rate. Nearly all the rates are of silanes and germanes, and none is of Mo, W, Ru, Rh or Ir, nor of an exchange between centres, a silylation, an addition to an oxo or a transfer of O."], "members": [{"member": "NbCl5 + (CH3)2NNH2 → Nb(CH3N(CH3)NH)Cl4 + HCl", "note": "Its own record has doubts.", "ωB97M-V": -43.7, "PW6B95-D3(BJ)": -35.0, "PBE0-D3(BJ)": -34.7, "r²SCAN-D4": -26.4}, {"member": "NbCl5 + (CH3)3CNH2 → Nb((CH3)3CNH)Cl4 + HCl", "ωB97M-V": 3.0, "PW6B95-D3(BJ)": 9.6, "PBE0-D3(BJ)": 9.1, "r²SCAN-D4": 15.5}, {"member": "NbCl5 + Al(C2H5)3 → Nb(C2H5)Cl4 + Al(C2H5)2Cl", "note": "Its own record has doubts.", "ωB97M-V": -77.6, "PW6B95-D3(BJ)": -71.0, "PBE0-D3(BJ)": -69.7, "r²SCAN-D4": -65.0}, {"member": "NbCl5 + Al(CH3)3 → Nb(CH3)Cl4 + Al(CH3)2Cl", "note": "Its own record has doubts.", "ωB97M-V": -59.6, "PW6B95-D3(BJ)": -51.4, "PBE0-D3(BJ)": -51.5, "r²SCAN-D4": -47.2}, {"member": "NbCl5 + Al(N(CH3)2)3 → Nb(N(CH3)2)Cl4 + Al(N(CH3)2)2Cl", "note": "Its own record has doubts.", "ωB97M-V": -91.1, "PW6B95-D3(BJ)": -85.1, "PBE0-D3(BJ)": -87.8, "r²SCAN-D4": -82.9}, {"member": "NbCl5 + AlH(CH3)2 → NbHCl4 + Al(CH3)2Cl", "note": "Its own record has doubts.", "ωB97M-V": -78.8, "PW6B95-D3(BJ)": -67.2, "PBE0-D3(BJ)": -69.5, "r²SCAN-D4": -62.4}, {"member": "NbCl5 + AlH3 → NbHCl4 + AlH2Cl", "note": "Its own record has doubts.", "ωB97M-V": -69.5, "PW6B95-D3(BJ)": -58.2, "PBE0-D3(BJ)": -60.0, "r²SCAN-D4": -53.4}, {"member": "NbCl5 + AlI3 → NbCl4I + AlClI2", "ωB97M-V": -1.6, "PW6B95-D3(BJ)": -5.0, "PBE0-D3(BJ)": -2.2, "r²SCAN-D4": -2.1}, {"member": "NbCl5 + BH3 → NbHCl4 + BH2Cl", "ωB97M-V": -5.2, "PW6B95-D3(BJ)": 3.5, "PBE0-D3(BJ)": 0.2, "r²SCAN-D4": 10.6}, {"member": "NbCl5 + CH3C(O)OH → Nb(CH3C(O)O)Cl4 + HCl", "note": "Its own record has doubts.", "ωB97M-V": -34.6, "PW6B95-D3(BJ)": -25.7, "PBE0-D3(BJ)": -20.8, "r²SCAN-D4": -30.4}, {"member": "NbCl5 + CH3CH(CH3)OH → Nb(CH3CH(CH3)O)Cl4 + HCl", "note": "Its own record has doubts.", "ωB97M-V": -48.9, "PW6B95-D3(BJ)": -39.6, "PBE0-D3(BJ)": -38.7, "r²SCAN-D4": -40.5}, {"member": "NbCl5 + CH3CH2OH → Nb(CH3CH2O)Cl4 + HCl", "note": "Its own record has doubts.", "ωB97M-V": -46.1, "PW6B95-D3(BJ)": -38.4, "PBE0-D3(BJ)": -37.6, "r²SCAN-D4": -40.9}, {"member": "NbCl5 + CH3OH → Nb(CH3O)Cl4 + HCl", "ωB97M-V": -43.2, "PW6B95-D3(BJ)": -35.9, "PBE0-D3(BJ)": -34.5, "r²SCAN-D4": -38.7}, {"member": "NbCl5 + CH3SH → Nb(CH3S)Cl4 + HCl", "ωB97M-V": 10.7, "PW6B95-D3(BJ)": 7.4, "PBE0-D3(BJ)": 6.4, "r²SCAN-D4": 10.6}, {"member": "NbCl5 + Ga(CH3)3 → Nb(CH3)Cl4 + Ga(CH3)2Cl", "ωB97M-V": -37.1, "PW6B95-D3(BJ)": -30.6, "PBE0-D3(BJ)": -30.6, "r²SCAN-D4": -25.8}, {"member": "NbCl5 + GeH4 → NbHCl4 + GeH3Cl", "ωB97M-V": 28.1, "PW6B95-D3(BJ)": 38.7, "PBE0-D3(BJ)": 36.8, "r²SCAN-D4": 48.6}, {"member": "NbCl5 + H2O2 → Nb(OOH)Cl4 + HCl", "ωB97M-V": -29.2, "PW6B95-D3(BJ)": -22.5, "PBE0-D3(BJ)": -19.2, "r²SCAN-D4": -33.3}, {"member": "NbCl5 + HBr → NbBrCl4 + HCl", "ωB97M-V": 0.7, "PW6B95-D3(BJ)": -2.3, "PBE0-D3(BJ)": -2.1, "r²SCAN-D4": 0.5}, {"member": "NbCl5 + HCOOH → Nb(HCOO)Cl4 + HCl", "note": "Its own record has doubts.", "ωB97M-V": -19.7, "PW6B95-D3(BJ)": -11.1, "PBE0-D3(BJ)": -5.3, "r²SCAN-D4": -15.6}, {"member": "NbCl5 + HI → NbCl4I + HCl", "ωB97M-V": 10.4, "PW6B95-D3(BJ)": 3.0, "PBE0-D3(BJ)": 3.5, "r²SCAN-D4": 9.7}, {"member": "NbCl5 + HN(CH3)2 → Nb(N(CH3)2)Cl4 + HCl", "ωB97M-V": -10.4, "PW6B95-D3(BJ)": -3.0, "PBE0-D3(BJ)": -4.1, "r²SCAN-D4": -0.4}, {"member": "NbCl5 + In(CH3)3 → Nb(CH3)Cl4 + In(CH3)2Cl", "ωB97M-V": -48.7, "PW6B95-D3(BJ)": -43.2, "PBE0-D3(BJ)": -43.1, "r²SCAN-D4": -40.0}, {"member": "NbCl5 + N2H4 → Nb(NH2NH)Cl4 + HCl", "note": "Its own record has doubts.", "ωB97M-V": -42.2, "PW6B95-D3(BJ)": -35.9, "PBE0-D3(BJ)": -35.8, "r²SCAN-D4": -31.7}, {"member": "NbCl5 + PH3 → Nb(PH2)Cl4 + HCl", "ωB97M-V": 63.2, "PW6B95-D3(BJ)": 63.3, "PBE0-D3(BJ)": 59.0, "r²SCAN-D4": 70.8}, {"member": "NbCl5 + Si2Cl6 → Nb(SiCl3)Cl4 + SiCl4", "ωB97M-V": -5.5, "PW6B95-D3(BJ)": 1.6, "PBE0-D3(BJ)": 9.0, "r²SCAN-D4": 18.5}, {"member": "NbCl5 + Si2H6 → Nb(SiH3)Cl4 + SiH3Cl", "ωB97M-V": -8.6, "PW6B95-D3(BJ)": 4.0, "PBE0-D3(BJ)": 8.0, "r²SCAN-D4": 21.1}, {"member": "NbCl5 + Si2H6 → NbHCl4 + SiH3SiH2Cl", "ωB97M-V": 7.8, "PW6B95-D3(BJ)": 19.9, "PBE0-D3(BJ)": 17.4, "r²SCAN-D4": 28.1}, {"member": "NbCl5 + SiH(CH3)3 → NbHCl4 + SiCl(CH3)3", "ωB97M-V": -22.3, "PW6B95-D3(BJ)": -8.3, "PBE0-D3(BJ)": -12.0, "r²SCAN-D4": -2.5}, {"member": "NbCl5 + SiH2Cl2 → Nb(SiHCl2)Cl4 + HCl", "note": "Its own record has doubts.", "ωB97M-V": 82.5, "PW6B95-D3(BJ)": 82.4, "PBE0-D3(BJ)": 82.7, "r²SCAN-D4": 102.9}, {"member": "NbCl5 + SiH2Cl2 → NbHCl4 + SiHCl3", "ωB97M-V": -1.2, "PW6B95-D3(BJ)": 11.7, "PBE0-D3(BJ)": 8.7, "r²SCAN-D4": 17.4}, {"member": "NbCl5 + SiH2I2 → NbCl4I + SiH2ClI", "ωB97M-V": -5.1, "PW6B95-D3(BJ)": -9.0, "PBE0-D3(BJ)": -5.7, "r²SCAN-D4": -4.4}, {"member": "NbCl5 + SiH3N(CH3)2 → Nb(N(CH3)2)Cl4 + SiH3Cl", "ωB97M-V": -50.0, "PW6B95-D3(BJ)": -45.2, "PBE0-D3(BJ)": -46.2, "r²SCAN-D4": -42.7}, {"member": "NbCl5 + SiH4 → Nb(SiH3)Cl4 + HCl", "ωB97M-V": 84.2, "PW6B95-D3(BJ)": 91.0, "PBE0-D3(BJ)": 85.9, "r²SCAN-D4": 106.7}, {"member": "NbCl5 + SiHCl3 → Nb(SiCl3)Cl4 + HCl", "ωB97M-V": 89.5, "PW6B95-D3(BJ)": 88.6, "PBE0-D3(BJ)": 87.9, "r²SCAN-D4": 107.8}, {"member": "NbCl5 + Zn(C2H5)2 → Nb(C2H5)Cl4 + Zn(C2H5)Cl", "ωB97M-V": -65.1, "PW6B95-D3(BJ)": -58.8, "PBE0-D3(BJ)": -58.0, "r²SCAN-D4": -50.3}], "agreement": {"margin": 4.0, "all methods": {"on_each_member's_sign": {"agree": 25, "disagree": 3, "too_close_to_tell": 7}, "on_each_pair's_order": {"agree": 513, "disagree": 18, "too_close_to_tell": 64}}, "PW6B95-D3(BJ) against ωB97M-V": {"on_each_member's_sign": {"agree": 26, "disagree": 0, "too_close_to_tell": 9}, "on_each_pair's_order": {"agree": 535, "disagree": 7, "too_close_to_tell": 53}, "mean_difference": 5.92, "mean_absolute_difference_as_percent_of_the_mean_size": 19.0, "mean_absolute_difference_in_changes_between_members_as_percent_of_their_mean_size": 11.6}, "PBE0-D3(BJ) against ωB97M-V": {"on_each_member's_sign": {"agree": 27, "disagree": 2, "too_close_to_tell": 6}, "on_each_pair's_order": {"agree": 528, "disagree": 7, "too_close_to_tell": 60}, "mean_difference": 6.01, "mean_absolute_difference_as_percent_of_the_mean_size": 19.0, "mean_absolute_difference_in_changes_between_members_as_percent_of_their_mean_size": 12.8}, "r²SCAN-D4 against ωB97M-V": {"on_each_member's_sign": {"agree": 26, "disagree": 3, "too_close_to_tell": 6}, "on_each_pair's_order": {"agree": 521, "disagree": 15, "too_close_to_tell": 59}, "mean_difference": 11.3, "mean_absolute_difference_as_percent_of_the_mean_size": 30.8, "mean_absolute_difference_in_changes_between_members_as_percent_of_their_mean_size": 18.9}}}, {"quantity": "the enthalpy of the fastest path's highest saddle over the free reactants at 298 K, in kJ/mol", "methods_and_checks": ["Single points in def2-TZVPD in PySCF, on ωB97X-D3(BJ) structures (or in a few cases ωB97X-V's) that the learned potential OrbMol-v2 proposed, with harmonic thermal terms. Each is one reaction of free molecules in the gas, which was listed by rule, and the pair may react faster in another way. Against measurements on small molecules, ωB97M-V missed three of our five marks. Its reaction enthalpies are off by 7 kJ/mol on average (8%) in 27 cases with no transition metal, which passed, and by 20 (24%) in 14 with one, which missed. Its 16 rates of abstraction are off threefold on average, which passed. Its 12 other rates are off twentyfold, and their changes between like cases by 106%, which missed. The worst are its only two of transition metals: Ti(NMe2)4 with NH3 is ten million times too slow, for no known reason, and Fe(CO)4 with H2, which changes spin, 20,000 times too fast. Its 20 activation energies are off by 7 kJ/mol (42%), which missed. In that order CCSD(T), which lacks that Ti case, is off by 6%, 16%, elevenfold, eightfold and 21%. Four more cases have no calculated rate. Nearly all the rates are of silanes and germanes, and none is of Mo, W, Ru, Rh or Ir, nor of an exchange between centres, a silylation, an addition to an oxo or a transfer of O."], "members": [{"member": "NbCl5 + (CH3)2NNH2 → Nb(CH3N(CH3)NH)Cl4 + HCl", "note": "Its own record has doubts.", "ωB97M-V": -18.7, "PW6B95-D3(BJ)": -18.1, "PBE0-D3(BJ)": -23.8, "r²SCAN-D4": -24.0}, {"member": "NbCl5 + (CH3)3CNH2 → Nb((CH3)3CNH)Cl4 + HCl", "ωB97M-V": 28.3, "PW6B95-D3(BJ)": 30.1, "PBE0-D3(BJ)": 24.6, "r²SCAN-D4": 25.9}, {"member": "NbCl5 + Al(C2H5)3 → Nb(C2H5)Cl4 + Al(C2H5)2Cl", "note": "Its own record has doubts.", "ωB97M-V": -81.5, "PW6B95-D3(BJ)": -83.0, "PBE0-D3(BJ)": -74.0, "r²SCAN-D4": -64.2}, {"member": "NbCl5 + Al(CH3)3 → Nb(CH3)Cl4 + Al(CH3)2Cl", "note": "Its own record has doubts.", "ωB97M-V": -72.4, "PW6B95-D3(BJ)": -69.3, "PBE0-D3(BJ)": -62.0, "r²SCAN-D4": -54.1}, {"member": "NbCl5 + AlH(CH3)2 → NbHCl4 + Al(CH3)2Cl", "note": "Its own record has doubts.", "ωB97M-V": -119.2, "PW6B95-D3(BJ)": -120.4, "PBE0-D3(BJ)": -118.1, "r²SCAN-D4": -108.5}, {"member": "NbCl5 + AlH3 → NbHCl4 + AlH2Cl", "note": "Its own record has doubts.", "ωB97M-V": -106.5, "PW6B95-D3(BJ)": -110.8, "PBE0-D3(BJ)": -108.3, "r²SCAN-D4": -100.7}, {"member": "NbCl5 + CH3C(O)OH → Nb(CH3C(O)O)Cl4 + HCl", "note": "Its own record has doubts.", "ωB97M-V": -10.4, "PW6B95-D3(BJ)": -2.5, "PBE0-D3(BJ)": 1.2, "r²SCAN-D4": -3.5}, {"member": "NbCl5 + CH3CH(CH3)OH → Nb(CH3CH(CH3)O)Cl4 + HCl", "note": "Its own record has doubts.", "ωB97M-V": -14.8, "PW6B95-D3(BJ)": -10.0, "PBE0-D3(BJ)": -15.1, "r²SCAN-D4": -23.1}, {"member": "NbCl5 + CH3CH2OH → Nb(CH3CH2O)Cl4 + HCl", "note": "Its own record has doubts.", "ωB97M-V": -11.6, "PW6B95-D3(BJ)": -7.1, "PBE0-D3(BJ)": -11.8, "r²SCAN-D4": -20.4}, {"member": "NbCl5 + CH3OH → Nb(CH3O)Cl4 + HCl", "ωB97M-V": -7.3, "PW6B95-D3(BJ)": -1.5, "PBE0-D3(BJ)": -7.0, "r²SCAN-D4": -16.3}, {"member": "NbCl5 + CH3SH → Nb(CH3S)Cl4 + HCl", "ωB97M-V": 17.6, "PW6B95-D3(BJ)": 9.4, "PBE0-D3(BJ)": 0.5, "r²SCAN-D4": 1.3}, {"member": "NbCl5 + GeH4 → NbHCl4 + GeH3Cl", "ωB97M-V": 83.4, "PW6B95-D3(BJ)": 80.1, "PBE0-D3(BJ)": 79.7, "r²SCAN-D4": 88.8}, {"member": "NbCl5 + H2O2 → Nb(OOH)Cl4 + HCl", "ωB97M-V": 14.3, "PW6B95-D3(BJ)": 17.6, "PBE0-D3(BJ)": 11.6, "r²SCAN-D4": -2.7}, {"member": "NbCl5 + HBr → NbBrCl4 + HCl", "ωB97M-V": 20.9, "PW6B95-D3(BJ)": 15.0, "PBE0-D3(BJ)": 7.9, "r²SCAN-D4": 7.2}, {"member": "NbCl5 + HI → NbCl4I + HCl", "ωB97M-V": 31.5, "PW6B95-D3(BJ)": 20.8, "PBE0-D3(BJ)": 14.3, "r²SCAN-D4": 17.3}, {"member": "NbCl5 + HN(CH3)2 → Nb(N(CH3)2)Cl4 + HCl", "ωB97M-V": 31.8, "PW6B95-D3(BJ)": 33.8, "PBE0-D3(BJ)": 28.5, "r²SCAN-D4": 25.6}, {"member": "NbCl5 + N2H4 → Nb(NH2NH)Cl4 + HCl", "note": "Its own record has doubts.", "ωB97M-V": -21.6, "PW6B95-D3(BJ)": -19.7, "PBE0-D3(BJ)": -27.0, "r²SCAN-D4": -26.3}, {"member": "NbCl5 + PH3 → Nb(PH2)Cl4 + HCl", "ωB97M-V": 83.8, "PW6B95-D3(BJ)": 78.4, "PBE0-D3(BJ)": 65.0, "r²SCAN-D4": 74.0}, {"member": "NbCl5 + Si2Cl6 → Nb(SiCl3)Cl4 + SiCl4", "ωB97M-V": 164.4, "PW6B95-D3(BJ)": 145.1, "PBE0-D3(BJ)": 157.0, "r²SCAN-D4": 168.4}, {"member": "NbCl5 + Si2H6 → NbHCl4 + SiH3SiH2Cl", "ωB97M-V": 65.2, "PW6B95-D3(BJ)": 60.2, "PBE0-D3(BJ)": 59.9, "r²SCAN-D4": 70.9}, {"member": "NbCl5 + SiH(CH3)3 → NbHCl4 + SiCl(CH3)3", "ωB97M-V": 37.7, "PW6B95-D3(BJ)": 37.2, "PBE0-D3(BJ)": 35.5, "r²SCAN-D4": 46.0}, {"member": "NbCl5 + SiH2Cl2 → Nb(SiHCl2)Cl4 + HCl", "note": "Its own record has doubts.", "ωB97M-V": 126.7, "PW6B95-D3(BJ)": 110.3, "PBE0-D3(BJ)": 105.5, "r²SCAN-D4": 116.6}, {"member": "NbCl5 + SiH2Cl2 → NbHCl4 + SiHCl3", "ωB97M-V": 61.8, "PW6B95-D3(BJ)": 54.1, "PBE0-D3(BJ)": 52.7, "r²SCAN-D4": 61.2}, {"member": "NbCl5 + SiH2I2 → NbCl4I + SiH2ClI", "ωB97M-V": 65.9, "PW6B95-D3(BJ)": 52.3, "PBE0-D3(BJ)": 57.1, "r²SCAN-D4": 69.9}, {"member": "NbCl5 + SiH3N(CH3)2 → Nb(N(CH3)2)Cl4 + SiH3Cl", "ωB97M-V": 11.0, "PW6B95-D3(BJ)": 7.8, "PBE0-D3(BJ)": 14.0, "r²SCAN-D4": 20.7}, {"member": "NbCl5 + SiH4 → Nb(SiH3)Cl4 + HCl", "ωB97M-V": 122.6, "PW6B95-D3(BJ)": 112.9, "PBE0-D3(BJ)": 103.0, "r²SCAN-D4": 114.6}, {"member": "NbCl5 + SiHCl3 → Nb(SiCl3)Cl4 + HCl", "ωB97M-V": 133.0, "PW6B95-D3(BJ)": 115.7, "PBE0-D3(BJ)": 110.7, "r²SCAN-D4": 121.7}], "agreement": {"margin": 4.0, "all methods": {"on_each_member's_sign": {"agree": 23, "disagree": 0, "too_close_to_tell": 4}, "on_each_pair's_order": {"agree": 323, "disagree": 3, "too_close_to_tell": 25}}, "PW6B95-D3(BJ) against ωB97M-V": {"on_each_member's_sign": {"agree": 25, "disagree": 0, "too_close_to_tell": 2}, "on_each_pair's_order": {"agree": 330, "disagree": 0, "too_close_to_tell": 21}, "mean_difference": -3.61, "mean_absolute_difference_as_percent_of_the_mean_size": 10.8, "mean_absolute_difference_in_changes_between_members_as_percent_of_their_mean_size": 10.4}, "PBE0-D3(BJ) against ωB97M-V": {"on_each_member's_sign": {"agree": 25, "disagree": 0, "too_close_to_tell": 2}, "on_each_pair's_order": {"agree": 330, "disagree": 2, "too_close_to_tell": 19}, "mean_difference": -5.71, "mean_absolute_difference_as_percent_of_the_mean_size": 14.2, "mean_absolute_difference_in_changes_between_members_as_percent_of_their_mean_size": 13.0}, "r²SCAN-D4 against ωB97M-V": {"on_each_member's_sign": {"agree": 24, "disagree": 0, "too_close_to_tell": 3}, "on_each_pair's_order": {"agree": 329, "disagree": 2, "too_close_to_tell": 20}, "mean_difference": -1.84, "mean_absolute_difference_as_percent_of_the_mean_size": 15.5, "mean_absolute_difference_in_changes_between_members_as_percent_of_their_mean_size": 14.4}}}]}